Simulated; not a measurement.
{"series": "The size of Mo on a site of In in crystals with a gap, at the charge +1", "what_changes": "the host", "about": "These values are gathered from the members' own records, and the series may have further members that aren't given here. A pair of members is compared in the methods that have both. The methods disagree on it if two put it in opposite orders, each by more than any stated margin, and it's otherwise too close to tell if one is within that margin. Signs are counted likewise. A percentage is null where the mean size is within the margin. Agreement between methods doesn't show that they're right.", "quantities": [{"quantity": "the relaxation volume with the Fermi level tied to the conduction band's edge, in Å³", "methods_and_checks": ["Plane-wave PAW DFT, from supercells' stresses, with each method on its own lattice. Against measurements, and as a share of their mean size, HSE06 missed the volumes of 12 dopants in Si, Ge, GaAs and diamond by 20% on average, the pressure shifts of 16 levels in Si, Ge, GaAs and InP by 19%, and the traceless dipoles of 6 defects in Si and diamond by 26%, with every clear sign right. Most of those levels' shifts are largely the band's own. No other host was checked, and so no oxide or nitride."], "members": [{"member": "bixbyite In2O3", "HSE06": 1.8, "DD-r²SCAN": 2.0, "r²SCAN": 1.7}, {"member": "zinc-blende InP", "HSE06": 6.7, "DD-r²SCAN": 7.0, "r²SCAN": 6.3}], "agreement": {"margin": 0.7, "all methods": {"on_each_member's_sign": {"agree": 2, "disagree": 0}, "on_each_pair's_order": {"agree": 1, "disagree": 0}}, "DD-r²SCAN against HSE06": {"on_each_member's_sign": {"agree": 2, "disagree": 0}, "on_each_pair's_order": {"agree": 1, "disagree": 0}, "mean_difference": 0.25, "mean_absolute_difference_as_percent_of_the_mean_size": 5.9, "mean_absolute_difference_in_changes_between_members_as_percent_of_their_mean_size": 2.0}, "r²SCAN against HSE06": {"on_each_member's_sign": {"agree": 2, "disagree": 0}, "on_each_pair's_order": {"agree": 1, "disagree": 0}, "mean_difference": -0.25, "mean_absolute_difference_as_percent_of_the_mean_size": 5.9, "mean_absolute_difference_in_changes_between_members_as_percent_of_their_mean_size": 6.1}}}]}